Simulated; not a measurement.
{"series": "Ordered monolayers: R–SH → RS* + H*; bare rutile TiO₂(110); 3.49 molecules per nm²", "what_changes": "the tail", "about": "These values are gathered from the members' own records, and the series may have further members that aren't given here. A pair of members is compared in the methods that have both. The methods disagree on it if two put it in opposite orders, each by more than any stated margin, and it's otherwise too close to tell if one is within that margin. Signs are counted likewise. A percentage is null where the mean size is within the margin. Agreement between methods doesn't show that they're right.", "quantities": [{"quantity": "the energy of the equation, per molecule, in eV", "methods_and_checks": ["Plane-wave PAW DFT in VASP 6.6.1, at 0 K with no vibrations. rev-vdW-DF2 relaxed the structures, and r²SCAN+rVV10, optB88-vdW and BEEF-vdW are single points on those. These calculations missed our marks against measured monolayers, as their changes of work function are off by 69 to 87%, mostly too negative, and their energies are unchecked. A second, harder search of 55 random layers found a packing over 0.1 eV lower for 3 of them, by up to 0.3 eV (16%). It moved their changes of work function, which depend strongly on the packing, by about 0.14 eV (12%) on average, and by up to 1.6 eV."], "members": [{"member": "R = ethyl", "note": "Protons moved as it relaxed. In each cell the molecules have given 1 to the face, where by the equation they give 2. The values are of the relaxed structure.", "rev-vdW-DF2": -1.02, "r²SCAN+rVV10": -1.14, "optB88-vdW": -1.15, "BEEF-vdW": -0.61}, {"member": "R = butyl", "note": "Protons moved as it relaxed. In each cell the molecules have given 1 to the face, where by the equation they give 2. The values are of the relaxed structure.", "rev-vdW-DF2": -1.17, "r²SCAN+rVV10": -1.28, "optB88-vdW": -1.36, "BEEF-vdW": -0.73}, {"member": "R = 1H,1H,2H,2H-perfluorohexyl", "note": "Protons moved as it relaxed. In each cell the molecules have given 1 to the face, where by the equation they give 2. The values are of the relaxed structure.", "rev-vdW-DF2": -1.31, "r²SCAN+rVV10": -1.49, "optB88-vdW": -1.63, "BEEF-vdW": -1.0}, {"member": "R = pentafluorophenyl", "note": "Not every molecule has a bond to the face, going by distances. Protons moved as it relaxed. In each cell the molecules have given 1 to the face, where by the equation they give 2. The values are of the relaxed structure.", "rev-vdW-DF2": -1.0, "r²SCAN+rVV10": -1.21, "optB88-vdW": -1.25, "BEEF-vdW": -0.73}, {"member": "R = phenyl", "note": "Protons moved as it relaxed. In each cell the molecules have given 1 to the face, where by the equation they give 2. The values are of the relaxed structure.", "rev-vdW-DF2": -1.05, "r²SCAN+rVV10": -1.16, "optB88-vdW": -1.25, "BEEF-vdW": -0.6}, {"member": "R = benzyl", "note": "Protons moved as it relaxed. In each cell the molecules have given 1 to the face, where by the equation they give 2. The values are of the relaxed structure.", "rev-vdW-DF2": -1.27, "r²SCAN+rVV10": -1.4, "optB88-vdW": -1.49, "BEEF-vdW": -0.82}, {"member": "R = octyl", "note": "Protons moved as it relaxed. In each cell the molecules have given 1 to the face, where by the equation they give 2. The values are of the relaxed structure.", "rev-vdW-DF2": -1.41, "r²SCAN+rVV10": -1.54, "optB88-vdW": -1.77, "BEEF-vdW": -0.84}, {"member": "R = 1H,1H,2H,2H-perfluorodecyl", "note": "Protons moved as it relaxed. In each cell the molecules have given 1 to the face, where by the equation they give 2. The values are of the relaxed structure.", "rev-vdW-DF2": -1.53, "r²SCAN+rVV10": -1.76, "optB88-vdW": -2.06, "BEEF-vdW": -1.35}, {"member": "R = 11-aminoundecyl", "note": "Protons moved as it relaxed. In each cell the molecules have given 1 to the face, where by the equation they give 2. The values are of the relaxed structure.", "rev-vdW-DF2": -1.76, "r²SCAN+rVV10": -1.91, "optB88-vdW": -2.25, "BEEF-vdW": -1.03}, {"member": "R = 11-hydroxyundecyl", "note": "Protons moved as it relaxed. In each cell the molecules have given 1 to the face, where by the equation they give 2. The values are of the relaxed structure.", "rev-vdW-DF2": -1.78, "r²SCAN+rVV10": -1.95, "optB88-vdW": -2.27, "BEEF-vdW": -1.03}, {"member": "R = undec-10-enyl", "note": "Protons moved as it relaxed. In each cell the molecules have given 1 to the face, where by the equation they give 2. The values are of the relaxed structure.", "rev-vdW-DF2": -1.67, "r²SCAN+rVV10": -1.78, "optB88-vdW": -2.09, "BEEF-vdW": -1.18}, {"member": "R = undecyl", "note": "Protons moved as it relaxed. In each cell the molecules have given 1 to the face, where by the equation they give 2. The values are of the relaxed structure.", "rev-vdW-DF2": -1.63, "r²SCAN+rVV10": -1.8, "optB88-vdW": -2.1, "BEEF-vdW": -0.9}, {"member": "R = 12,12,12-trifluorododecyl", "note": "Protons moved as it relaxed. In each cell the molecules have given 1 to the face, where by the equation they give 2. The values are of the relaxed structure.", "rev-vdW-DF2": -1.85, "r²SCAN+rVV10": -1.99, "optB88-vdW": -2.35, "BEEF-vdW": -1.31}, {"member": "R = biphenyl-4-yl", "rev-vdW-DF2": -1.3, "r²SCAN+rVV10": -1.44, "optB88-vdW": -1.62, "BEEF-vdW": -0.7}, {"member": "R = dodecyl", "note": "Protons moved as it relaxed. In each cell the molecules have given 1 to the face, where by the equation they give 2. The values are of the relaxed structure.", "rev-vdW-DF2": -1.78, "r²SCAN+rVV10": -1.93, "optB88-vdW": -2.28, "BEEF-vdW": -1.15}, {"member": "R = octadecyl", "note": "Protons moved as it relaxed. In each cell the molecules have given 1 to the face, where by the equation they give 2. The values are of the relaxed structure.", "rev-vdW-DF2": -2.31, "r²SCAN+rVV10": -2.49, "optB88-vdW": -3.03, "BEEF-vdW": -1.5}], "agreement": {"margin": 0.1, "all methods": {"on_each_member's_sign": {"agree": 16, "disagree": 0}, "on_each_pair's_order": {"agree": 83, "disagree": 8, "too_close_to_tell": 29}}, "r²SCAN+rVV10 against rev-vdW-DF2": {"on_each_member's_sign": {"agree": 16, "disagree": 0}, "on_each_pair's_order": {"agree": 100, "disagree": 0, "too_close_to_tell": 20}, "mean_difference": -0.152, "mean_absolute_difference_as_percent_of_the_mean_size": 10.2, "mean_absolute_difference_in_changes_between_members_as_percent_of_their_mean_size": 9.8}, "optB88-vdW against rev-vdW-DF2": {"on_each_member's_sign": {"agree": 16, "disagree": 0}, "on_each_pair's_order": {"agree": 102, "disagree": 0, "too_close_to_tell": 18}, "mean_difference": -0.382, "mean_absolute_difference_as_percent_of_the_mean_size": 25.6, "mean_absolute_difference_in_changes_between_members_as_percent_of_their_mean_size": 44.0}, "BEEF-vdW against rev-vdW-DF2": {"on_each_member's_sign": {"agree": 16, "disagree": 0}, "on_each_pair's_order": {"agree": 84, "disagree": 5, "too_close_to_tell": 31}, "mean_difference": 0.522, "mean_absolute_difference_as_percent_of_the_mean_size": 35.1, "mean_absolute_difference_in_changes_between_members_as_percent_of_their_mean_size": 51.0}}}, {"quantity": "the change of work function, in eV", "methods_and_checks": ["Plane-wave PAW DFT in VASP 6.6.1, at 0 K with no vibrations. rev-vdW-DF2 relaxed the structures, and r²SCAN+rVV10, optB88-vdW and BEEF-vdW are single points on those. These calculations missed our marks against measured monolayers, as their changes of work function are off by 69 to 87%, mostly too negative, and their energies are unchecked. A second, harder search of 55 random layers found a packing over 0.1 eV lower for 3 of them, by up to 0.3 eV (16%). It moved their changes of work function, which depend strongly on the packing, by about 0.14 eV (12%) on average, and by up to 1.6 eV."], "members": [{"member": "R = ethyl", "note": "Protons moved as it relaxed. In each cell the molecules have given 1 to the face, where by the equation they give 2. The values are of the relaxed structure.", "rev-vdW-DF2": -1.29, "r²SCAN+rVV10": -1.28, "optB88-vdW": -1.29, "BEEF-vdW": -1.23}, {"member": "R = butyl", "note": "Protons moved as it relaxed. In each cell the molecules have given 1 to the face, where by the equation they give 2. The values are of the relaxed structure.", "rev-vdW-DF2": -1.27, "r²SCAN+rVV10": -1.26, "optB88-vdW": -1.27, "BEEF-vdW": -1.21}, {"member": "R = 1H,1H,2H,2H-perfluorohexyl", "note": "Protons moved as it relaxed. In each cell the molecules have given 1 to the face, where by the equation they give 2. The values are of the relaxed structure.", "rev-vdW-DF2": 0.14, "r²SCAN+rVV10": 0.16, "optB88-vdW": 0.14, "BEEF-vdW": 0.22}, {"member": "R = pentafluorophenyl", "note": "Not every molecule has a bond to the face, going by distances. Protons moved as it relaxed. In each cell the molecules have given 1 to the face, where by the equation they give 2. The values are of the relaxed structure.", "rev-vdW-DF2": 0.69, "r²SCAN+rVV10": 0.7, "optB88-vdW": 0.7, "BEEF-vdW": 0.78}, {"member": "R = phenyl", "note": "Protons moved as it relaxed. In each cell the molecules have given 1 to the face, where by the equation they give 2. The values are of the relaxed structure.", "rev-vdW-DF2": -1.06, "r²SCAN+rVV10": -1.03, "optB88-vdW": -1.06, "BEEF-vdW": -0.98}, {"member": "R = benzyl", "note": "Protons moved as it relaxed. In each cell the molecules have given 1 to the face, where by the equation they give 2. The values are of the relaxed structure.", "rev-vdW-DF2": -1.22, "r²SCAN+rVV10": -1.21, "optB88-vdW": -1.22, "BEEF-vdW": -1.15}, {"member": "R = octyl", "note": "Protons moved as it relaxed. In each cell the molecules have given 1 to the face, where by the equation they give 2. The values are of the relaxed structure.", "rev-vdW-DF2": -1.18, "r²SCAN+rVV10": -1.16, "optB88-vdW": -1.18, "BEEF-vdW": -1.13}, {"member": "R = 1H,1H,2H,2H-perfluorodecyl", "note": "Protons moved as it relaxed. In each cell the molecules have given 1 to the face, where by the equation they give 2. The values are of the relaxed structure.", "rev-vdW-DF2": 0.18, "r²SCAN+rVV10": 0.22, "optB88-vdW": 0.19, "BEEF-vdW": 0.27}, {"member": "R = 11-aminoundecyl", "note": "Protons moved as it relaxed. In each cell the molecules have given 1 to the face, where by the equation they give 2. The values are of the relaxed structure.", "rev-vdW-DF2": -1.33, "r²SCAN+rVV10": -1.33, "optB88-vdW": -1.33, "BEEF-vdW": -1.27}, {"member": "R = 11-hydroxyundecyl", "note": "Protons moved as it relaxed. In each cell the molecules have given 1 to the face, where by the equation they give 2. The values are of the relaxed structure.", "rev-vdW-DF2": -1.36, "r²SCAN+rVV10": -1.34, "optB88-vdW": -1.36, "BEEF-vdW": -1.29}, {"member": "R = undec-10-enyl", "note": "Protons moved as it relaxed. In each cell the molecules have given 1 to the face, where by the equation they give 2. The values are of the relaxed structure.", "rev-vdW-DF2": -1.02, "r²SCAN+rVV10": -1.0, "optB88-vdW": -1.02, "BEEF-vdW": -0.96}, {"member": "R = undecyl", "note": "Protons moved as it relaxed. In each cell the molecules have given 1 to the face, where by the equation they give 2. The values are of the relaxed structure.", "rev-vdW-DF2": -1.22, "r²SCAN+rVV10": -1.21, "optB88-vdW": -1.22, "BEEF-vdW": -1.17}, {"member": "R = 12,12,12-trifluorododecyl", "note": "Protons moved as it relaxed. In each cell the molecules have given 1 to the face, where by the equation they give 2. The values are of the relaxed structure.", "rev-vdW-DF2": 0.43, "r²SCAN+rVV10": 0.45, "optB88-vdW": 0.43, "BEEF-vdW": 0.5}, {"member": "R = biphenyl-4-yl", "rev-vdW-DF2": -0.83, "r²SCAN+rVV10": -0.76, "optB88-vdW": -0.84, "BEEF-vdW": -0.74}, {"member": "R = dodecyl", "note": "Protons moved as it relaxed. In each cell the molecules have given 1 to the face, where by the equation they give 2. The values are of the relaxed structure.", "rev-vdW-DF2": -1.2, "r²SCAN+rVV10": -1.18, "optB88-vdW": -1.2, "BEEF-vdW": -1.14}, {"member": "R = octadecyl", "note": "Protons moved as it relaxed. In each cell the molecules have given 1 to the face, where by the equation they give 2. The values are of the relaxed structure.", "rev-vdW-DF2": -1.15, "r²SCAN+rVV10": -1.13, "optB88-vdW": -1.15, "BEEF-vdW": -1.09}], "agreement": {"margin": 0.3, "all methods": {"on_each_member's_sign": {"agree": 14, "disagree": 0, "too_close_to_tell": 2}, "on_each_pair's_order": {"agree": 61, "disagree": 0, "too_close_to_tell": 59}}, "r²SCAN+rVV10 against rev-vdW-DF2": {"on_each_member's_sign": {"agree": 14, "disagree": 0, "too_close_to_tell": 2}, "on_each_pair's_order": {"agree": 61, "disagree": 0, "too_close_to_tell": 59}, "mean_difference": 0.0206, "mean_absolute_difference_as_percent_of_the_mean_size": 2.1, "mean_absolute_difference_in_changes_between_members_as_percent_of_their_mean_size": 2.2}, "optB88-vdW against rev-vdW-DF2": {"on_each_member's_sign": {"agree": 14, "disagree": 0, "too_close_to_tell": 2}, "on_each_pair's_order": {"agree": 61, "disagree": 0, "too_close_to_tell": 59}, "mean_difference": 0.000625, "mean_absolute_difference_as_percent_of_the_mean_size": 0.2, "mean_absolute_difference_in_changes_between_members_as_percent_of_their_mean_size": 0.5}, "BEEF-vdW against rev-vdW-DF2": {"on_each_member's_sign": {"agree": 14, "disagree": 0, "too_close_to_tell": 2}, "on_each_pair's_order": {"agree": 61, "disagree": 0, "too_close_to_tell": 59}, "mean_difference": 0.0688, "mean_absolute_difference_as_percent_of_the_mean_size": 7.1, "mean_absolute_difference_in_changes_between_members_as_percent_of_their_mean_size": 2.1}}}]}